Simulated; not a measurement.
{"subject": "a clean grain boundary", "material": "Ge (diamond)", "boundary": "Σ13 (320)[001] symmetric tilt boundary", "method": "Plane-wave PAW DFT in our DFT code, at 0 K, without vibrations or spin–orbit coupling. The cell is a periodic bicrystal of 80 atoms, with two equivalent boundaries about 16 Å apart. r²SCAN relaxed its atoms (to 0.01 eV/Å, from a shaken start in place of the program's test for saddles) and its third vector, with the other two held at r²SCAN's bulk lattice. The boundary's energy is the bicrystal's excess over the perfect crystal, on the same k-points in the plane. The work of separation is the energy to part one boundary into two faces in the same repeat, so it has no plastic work and no larger reconstruction. The faces are as the cut leaves them, and may keep part of the boundary. r²SCAN relaxed the faces on a coarser mesh, and their energy is on the bicrystal's. The values in HSE06 and PBEsol are single points on r²SCAN's structures, scaled evenly to each method's own bulk volume. The bicrystal's mesh has 7 k-points (5 in HSE06), a Gaussian smearing of 0.01 eV is extrapolated to none, and the smooth cutoff's middle is 450 eV in r²SCAN, 300 eV in HSE06 and 450 eV in PBEsol. The search for lower electronic states was on for these energies.", "search": "Potentials only proposed the structures. 629 trials, many with annealing, varied the grains' slide and the boundary's number of atoms, in repeats of up to 2 coincidence cells. Most ran on Tersoff's and Kumagai's potentials for silicon, scaled to this lattice, and the learned potential PET-MAD ranked the best. The first two searches, which were independent, ended on the same energy. No other form came close on the potential, and r²SCAN relaxed this one. The cut is the weakest that the potential found among 58 flat and wavy ones, with the two weakest compared in r²SCAN.", "lab_check": "Our energies of semiconductors' boundaries have no lab check, as we found no usable measurement in Si or Ge.", "our_tests": "These are of samples from all our crystals. Of 62 boundaries searched again, about three times as long and from other seeds, 4 fell by 3 to 5% in energy and no other by over 1%. In 30, grains 1.7 times as thick changed the energy by 1.3% on average (at most 6.5%), and the excess volume by 0.03 Å (10% of its mean). Relaxing 13 again, with no symmetry and the program's own tolerances and test for saddles, left 12 within 0.5%, while one grain of the other transformed. On six, VASP's r²SCAN was within 3% of our DFT code's in the work of separation, and in the energy within 4%, or 0.003 J/m² for a twin of 0.02.", "doubts": ["Its work of separation is an upper bound, as a larger repeat or a further search may find a weaker cut."], "geometry": {"relation": "The upper grain is the lower one turned by 180° about the boundary's normal.", "disorientation_deg": 22.6, "lower_grain's_directions": {"x": "[001]", "y": "[2-30]"}, "r²SCAN_lattice_constants_A": [5.677, 5.677, 5.677], "in_series": ["symmetric tilt about [001], at 67.4° (the tilt angle, which is 0° on (100))"]}, "boundary_energy_J_m2": {"r²SCAN": 0.548, "HSE06": 0.536, "PBEsol": 0.46}, "work_of_separation_J_m2": {"r²SCAN": 1.81, "HSE06": 1.74, "PBEsol": 1.68}, "agreement": "The methods agree on the sign of the boundary's energy, and span 16% of r²SCAN's value. The methods agree on the sign of the work of separation, and span 7% of r²SCAN's value.", "r²SCAN_plain_faces": {"about": "r²SCAN relaxed the perfect crystal's slab, 14 Å thick or more and in its smallest repeat, at the flat cut on this plane that the potential found weakest. Where the grains' planes differ, it's the mean of their two slabs. The work to those faces is the work of that cleaving less the boundary's energy.", "work_of_cleaving_the_perfect_crystal_J_m2": 2.4, "work_of_separation_to_those_faces_J_m2": 1.86}, "r²SCAN_form": {"about": "A bond joins atoms within 3.07 Å. An atom is disturbed if its nearest shells, of twelve or more atoms, lie, as a root mean square, over a tenth of the shortest bond from their places in either grain. A hole's radius is the distance from its middle to the nearest nucleus. Counts are for one boundary.", "excess_volume_A3_per_A2": 0.02, "repeat_in_coincidence_cells": 1, "repeat's_area_A2": 58.1, "the_boundary's_plane_is": "no mirror or glide plane", "disturbed_atoms_per_nm2": 29.3, "net_bonds_missing_per_nm2": 0.0, "bonds_cut_in_separation_per_nm2": 10.3, "shortest_distances_A": {"bicrystal": {"Ge–Ge": 2.4}, "bulk": {"Ge–Ge": 2.46}}, "roomiest_hole's_radius_A": {"bicrystal": 2.64, "bulk": 2.46}}, "r²SCAN_sites": {"about": "The 12 most disturbed of the boundary's unlike sites, and then the bulk's.", "columns": ["element", "height_over_the_boundary_A", "in_each_repeat", "bonds", "shortest_bond_A", "mean_bond_A", "voronoi_volume_A3", "bader_charge_e"], "rows": [["Ge", 0.0, 1, 4, 2.42, 2.46, 22.9, -0.01], ["Ge", 0.78, 2, 4, 2.4, 2.43, 22.0, -0.06], ["Ge", 1.98, 2, 4, 2.42, 2.45, 23.0, 0.0], ["Ge", 1.22, 2, 4, 2.47, 2.54, 25.7, 0.03], ["Ge", 0.99, 2, 4, 2.4, 2.42, 21.6, -0.01], ["Ge", 1.05, 2, 4, 2.43, 2.48, 23.7, 0.01], ["Ge", 2.65, 2, 4, 2.4, 2.44, 21.8, 0.0], ["Ge", 3.89, 2, 4, 2.47, 2.48, 23.3, 0.01], ["Ge", 3.35, 2, 4, 2.44, 2.49, 23.5, 0.01], ["Ge", 3.11, 2, 4, 2.44, 2.46, 22.8, 0.0], ["Ge", 2.84, 2, 4, 2.44, 2.46, 22.6, 0.0], ["Ge", 4.52, 2, 4, 2.4, 2.44, 22.4, 0.0], ["Ge", "bulk", null, 4, 2.46, 2.46, 22.9, 0.0]]}, "band_edges_eV": {"about": "The bicrystal's levels are of its sampled k-points alone, which can miss their extremes by tenths of an eV, and a level within about 0.05 eV of an edge can't be told from it. The grains' edges are the perfect crystal's, aligned by the potentials at the atoms in their middles, and where the grains differ, the edge nearer to midgap is taken, and their offset alone narrows the cell's gap. A level beyond its edge, or a gap wider than the crystal's, comes from that sampling or the thin grains, and means only that no level was found in the gap there.", "r²SCAN": {"gap": 0.15, "the_perfect_crystal's_gap": 0.35, "highest_filled_level_over_the_valence_edge": -0.01, "lowest_empty_level_over_the_conduction_edge": -0.22}, "HSE06": {"gap": 0.46, "the_perfect_crystal's_gap": 0.72, "highest_filled_level_over_the_valence_edge": -0.01, "lowest_empty_level_over_the_conduction_edge": -0.26}}, "r²SCAN_structure": {"about": "The relaxed bicrystal, in Cartesian Å. One boundary lies at z = 15.76, and the other at about 0.", "cell": [[5.677, 0.0, 0.0], [2.838, 10.234, 0.0], [0.0, 0.0, 31.526]], "atoms": ["Ge 7.10 7.27 0.00", "Ge 5.18 8.67 0.78", "Ge 3.59 0.47 0.99", "Ge 2.14 2.43 1.05", "Ge 3.72 4.34 1.22", "Ge 2.39 6.28 1.98", "Ge 3.74 8.21 2.65", "Ge 5.14 0.00 2.84", "Ge 0.86 2.00 3.11", "Ge 5.08 3.95 3.35", "Ge 6.54 5.87 3.89", "Ge 5.20 7.84 4.52", "Ge 6.58 9.85 4.81", "Ge 2.30 1.59 5.08", "Ge 3.71 3.57 5.39", "Ge 2.28 5.50 5.89", "Ge 3.72 7.44 6.42", "Ge 8.00 9.44 6.75", "Ge 0.89 1.20 7.06", "Ge 5.13 3.18 7.37", "Ge 6.55 5.12 7.88", "Ge 5.13 7.05 8.39", "Ge 6.56 9.03 8.70", "Ge 2.33 0.79 9.01", "Ge 3.72 2.80 9.34", "Ge 2.28 4.73 9.87", "Ge 3.71 6.66 10.37", "Ge 7.97 8.64 10.68", "Ge 0.90 0.38 10.95", "Ge 5.20 2.39 11.24", "Ge 6.54 4.37 11.87", "Ge 5.08 6.29 12.41", "Ge 6.54 8.24 12.65", "Ge 5.14 10.23 12.92", "Ge 3.74 2.02 13.11", "Ge 2.39 3.96 13.78", "Ge 3.72 5.89 14.54", "Ge 7.82 7.81 14.72", "Ge 3.59 9.76 14.77", "Ge 5.18 1.57 14.98", "Ge 1.42 2.97 15.76", "Ge 3.33 1.57 16.54", "Ge 4.93 9.76 16.76", "Ge 6.37 7.81 16.81", "Ge 4.80 5.89 16.98", "Ge 6.13 3.96 17.75", "Ge 4.77 2.02 18.41", "Ge 3.37 10.23 18.61", "Ge 7.65 8.24 18.88", "Ge 3.44 6.29 19.11", "Ge 1.97 4.37 19.66", "Ge 3.32 2.39 20.29", "Ge 1.94 0.38 20.57", "Ge 6.22 8.64 20.84", "Ge 4.80 6.66 21.16", "Ge 6.23 4.73 21.65", "Ge 4.80 2.80 22.18", "Ge 0.51 0.79 22.52", "Ge 7.63 9.03 22.82", "Ge 3.38 7.05 23.14", "Ge 1.96 5.12 23.64", "Ge 3.38 3.18 24.15", "Ge 1.95 1.20 24.47", "Ge 6.19 9.44 24.77", "Ge 4.80 7.44 25.10", "Ge 6.23 5.50 25.63", "Ge 4.80 3.57 26.13", "Ge 0.54 1.59 26.44", "Ge 7.61 9.85 26.72", "Ge 3.32 7.84 27.00", "Ge 1.97 5.87 27.63", "Ge 3.44 3.95 28.18", "Ge 1.98 2.00 28.41", "Ge 3.37 0.00 28.68", "Ge 4.77 8.21 28.88", "Ge 6.13 6.28 29.54", "Ge 4.80 4.34 30.31", "Ge 0.69 2.43 30.48", "Ge 4.93 0.47 30.53", "Ge 3.33 8.67 30.75"]}, "run_times": ["search for the boundary's low forms, on Tersoff's potential for silicon (in LAMMPS) and the learned potential PET-MAD: 460 s on 16 vCPUs (AMD EPYC).", "search for the boundary's low forms, on Kumagai's potential for silicon (in LAMMPS) and the learned potential PET-MAD: 477 s on 16 vCPUs (Intel Xeon).", "r²SCAN relaxation of the bulk, in our DFT code (2 atoms): 6 s on 16 vCPUs (AMD EPYC).", "r²SCAN relaxation of one form of the boundary, with single points of it and of the perfect crystal, in our DFT code (80 atoms): 319 s on 16 vCPUs (Intel Xeon).", "r²SCAN single points of the bicrystal and the perfect crystal, in our DFT code (80 atoms): 18 s on one H100.", "search for the weakest cut, on the learned potential PET-MAD (80 atoms): 69 s on 16 vCPUs (AMD EPYC).", "r²SCAN relaxation and single point of the cleaved cell, in our DFT code, 2 runs (80 atoms): 20 s each on one H100.", "HSE06 relaxation of the bulk, in our DFT code (2 atoms): 26 s on 16 vCPUs (AMD EPYC).", "HSE06 single points of the bicrystal and the perfect crystal, in our DFT code (80 atoms): 35 s on one H100.", "HSE06 single point of the cleaved cell, in our DFT code (80 atoms): 28 s on one H100.", "PBEsol relaxation of the bulk, in our DFT code (2 atoms): 5 s on 16 vCPUs (AMD EPYC).", "PBEsol single points of the bicrystal and the perfect crystal, in our DFT code (80 atoms): 13 s on one H100.", "PBEsol single point of the cleaved cell, in our DFT code (80 atoms): 11 s on one H100.", "search for the perfect crystal's weakest flat cut, on the learned potential PET-MAD (36 atoms): 22 s on 8 vCPUs (AMD EPYC).", "r²SCAN relaxation and single point of the cleaved cell, in our DFT code (36 atoms): 509 s on 8 vCPUs (Intel Xeon)."]}